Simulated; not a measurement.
{"material": "Fm-3m Ag(111) on R-3m YOF(0001)", "family": "metals on semiconductors and insulators", "design": {"substrate": "YOF", "film": "Ag", "fit": 1}, "method": "One abrupt interface between two stoichiometric slabs in vacuum, at 0 K, with the film strained to the substrate. Each crystal was relaxed beforehand in r²SCAN+rVV10 in VASP. The learned potential PET-MAD ranked its faces and endings, and with D3 chose the arrangement, and but for a ferromagnet set the film's thinning and inner displacements and each slab's far face, which DFT holds as they are. r²SCAN+rVV10 in our DFT code (PAW, 480 eV, dipole correction) relaxed up to 6 Å on each side of the interface, and the same atoms of each slab alone, for up to three pairs of endings. The values are those of the pair with the highest work of separation less what its two cuts cost in the potential. Band edges are those of the unstrained bulk crystals in HSE06, plus any spin–orbit shift from r²SCAN in VASP, lined up by the atoms' potentials in each slab's middle, and followed to the interface along any field there.", "check_against_measurements": {"summary": "The barriers were compared with published measurements on 249 pairs, whatever face was measured and with a pair's two barriers related by its measured gap, and were 0.45 eV off for electrons and 0.53 for holes (root mean square), with the largest misses on wide gaps. Their differences between two substrates under one metal beat predicting none, though for electrons only narrowly without the gaps of over 5 eV, but those between two metals on one substrate didn't: they were 0.44 eV off against 0.38, though 70% of those measured at 0.2 eV or more had the right sign. The works were compared with those of 62 pairs, mostly from liquid drops on ceramics or glass and then raised by 28% (the median by which the solid metals' calculated surface energies exceed their liquids' measured surface tensions), and were 0.76 J/m² too high on average, most of all on nitrides, SiC and diamond, and their differences were worse than predicting none (1.04 against 0.54 J/m²). The dipole is unchecked. Where two metals' barriers were calculated to differ by 0.65 eV or more, the measured difference was typically a third of that, so a ranking of metals is the calculation's, and may not hold in real contacts. The 25 electron barriers that were calculated at 0.6 eV or less, with 1.5 eV or more for holes, were 0.5 eV too low on average. About a fifth of the library was added after this comparison: most of its magnets, ordered alloys and semimetals, every crystal of over 24 atoms, and those with Pr, Nd or a noble gas. Eleven electron barriers with those metals, seven of them Cr's, were then 0.77 eV off, or 0.43 without Cr on BN, which was 2.2 eV too low. Three more were stopped unfinished.", "properties": {"electron barrier": {"bar": "missed, with an error in a change of substrate of 0.63 eV, against a bar of 0.40 and 1.31 for predicting no change", "least_change_taken_as_resolved": "0.65 eV"}, "hole barrier": {"bar": "missed, with an error in a change of substrate of 0.80 eV, against a bar of 0.40 and 1.71 for predicting no change", "least_change_taken_as_resolved": "0.8 eV"}}, "failed": {"a barrier's change between two metals on one substrate": "an error of 0.44 eV, against a bar of 0.40 and 0.38 for predicting no change", "work of separation": "an error in a change of 1.04 J/m², against a bar of 0.45 and 0.54 for predicting no change"}}, "warnings": ["Nothing tests whether the two crystals would react, or whether this interface could be grown. Other faces, endings or oxygen contents can give very different values."], "caution": "Some of these results are doubtful; see the notes after them.", "substrate": {"formula": "YOF", "space_group": "R-3m", "lattice_lengths_A": [3.786, 3.786, 18.832], "face": "(0001)", "cells_in_the_ending": 1, "outer_planes_before_relaxing": "F, Y at 1.0 Å, O at 1.6 Å", "hse06_gap_eV": 6.66, "spin_orbit_coupling_included": true, "bare_ionisation_energy_eV": 7.53, "bare_electron_affinity_eV": 0.87}, "film": {"formula": "Ag", "space_group": "Fm-3m", "lattice_lengths_A": [4.083, 4.083, 4.083], "face": "(111)", "cells_in_the_ending": 1, "outer_planes_before_relaxing": "Ag, Ag at 2.4 Å", "bare_work_function_eV": 4.55}, "fit": "7 cells of Ag(111) on 4 of YOF(0001), with [3-1-2] along [1-210], in 49.7 Å² and 107 atoms; the film is strained by −0.9% and −0.9% in the plane and +0.8% along its normal", "values": {"electron_barrier_eV": 3.08, "hole_barrier_eV": 3.58, "work_of_separation_J_per_m2": 0.45, "shortest_distance_across_A": 2.69, "interface_dipole_eV": 0.59}, "standard_errors": {}, "definitions": {"electron_barrier_eV": "The substrate's conduction edge less the Fermi level.", "hole_barrier_eV": "The Fermi level less the substrate's valence edge.", "work_of_separation_J_per_m2": "The energy to part the interface into two relaxed slabs, with the film still strained.", "shortest_distance_across_A": "The shortest distance between an atom of the substrate and one of the film.", "interface_dipole_eV": "How far joining raises the film's levels against the substrate's, from where a common vacuum level puts them."}, "search": ["the learned potential PET-MAD, with D3's dispersion, relaxed 32 placings, and has a work of separation of 0.61 J/m² for this one", "YOF ends, before relaxing and in one cell of its face, in F, Y at 1.0 Å, O at 1.6 Å"], "other_endings": [], "bonding": "shortest distance across 2.69 Å (Ag–F, the film's atom first); contacts within 1.17 times their covalent radii and 0.7 Å of both atoms' shortest: Ag–Y 4.0 per nm² at 3.74–3.79 Å", "structure": {"cell_A": [[7.572, 0.0, 0.0], [-3.786, 6.558, 0.0], [0.0, 0.0, 43.2]], "symbols": "F Y O O Y F F Y O O Y F F Y O O Y F F Y O O Y F F Y O O Y F F Y O O Y F F Y O O Y F F Y O O Y F F Y O O Y F F Y O O Y F F Y O O Y F F Y O O Y F Ag Ag Ag Ag Ag Ag Ag Ag Ag Ag Ag Ag Ag Ag Ag Ag Ag Ag Ag Ag Ag Ag Ag Ag Ag Ag Ag Ag Ag Ag Ag Ag Ag Ag Ag", "substrate_atoms": 72, "positions_from_the_learned_potential_A": [[1.9, 1.1, 6.83], [0.0, 2.19, 7.89], [0.0, 0.0, 8.46], [0.0, 2.19, 10.15], [5.68, 3.28, 10.71], [1.89, 1.09, 11.77], [1.89, 3.28, 13.13], [1.89, 1.09, 14.17], [0.0, 2.19, 14.73], [1.89, 1.09, 16.45], [0.0, 2.19, 17.0], [0.0, 0.0, 18.05], [-0.0, 2.19, 19.45], [-1.89, 3.28, 20.46], [1.89, 1.1, 21.04], [1.89, 3.28, 22.74], [1.89, 1.1, 23.28], [0.0, 2.2, 24.39], [0.0, 4.38, 6.83], [-1.89, 5.46, 7.89], [-1.89, 3.28, 8.46], [-1.89, 5.47, 10.15], [7.57, 0.0, 10.71], [0.0, 4.37, 11.77], [-0.0, 6.56, 13.13], [0.0, 4.37, 14.17], [-1.89, 5.46, 14.73], [-0.0, 4.37, 16.45], [-1.89, 5.46, 17.0], [-1.89, 3.28, 18.05], [-1.89, 5.47, 19.45], [7.57, 0.0, 20.46], [-0.0, 4.37, 21.04], [3.78, 0.0, 22.74], [-0.0, 4.37, 23.28], [-1.89, 5.46, 24.39], [5.68, 1.1, 6.83], [3.79, 2.19, 7.89], [3.79, 0.0, 8.46], [3.79, 2.19, 10.15], [1.89, 3.28, 10.71], [5.68, 1.09, 11.77], [5.68, 3.28, 13.13], [5.68, 1.09, 14.17], [3.79, 2.19, 14.73], [5.68, 1.09, 16.45], [3.79, 2.19, 17.0], [3.79, 0.0, 18.05], [3.79, 2.19, 19.45], [1.89, 3.28, 20.46], [5.68, 1.09, 21.04], [5.68, 3.28, 22.74], [5.67, 1.09, 23.28], [3.78, 2.19, 24.39], [3.79, 4.38, 6.83], [1.89, 5.46, 7.89], [1.89, 3.28, 8.46], [1.89, 5.47, 10.15], [3.79, 0.0, 10.71], [3.79, 4.37, 11.77], [3.79, 6.56, 13.13], [3.79, 4.37, 14.17], [1.89, 5.46, 14.73], [3.79, 4.37, 16.45], [1.89, 5.46, 17.0], [1.89, 3.28, 18.05], [1.89, 5.47, 19.45], [3.78, 0.0, 20.46], [3.78, 4.37, 21.04], [7.57, 0.0, 22.75], [3.79, 4.37, 23.28], [1.88, 5.47, 24.39], [6.04, 0.46, 36.37], [5.5, 2.02, 33.99], [4.41, 0.77, 31.62], [6.03, 0.45, 29.26], [5.49, 2.01, 26.92], [-0.45, 6.08, 36.37], [2.79, 1.08, 33.99], [-2.08, 6.39, 31.62], [-0.45, 6.07, 29.25], [2.8, 1.08, 26.91], [1.71, 4.2, 36.37], [1.17, 5.76, 33.99], [0.08, 4.52, 31.62], [1.7, 4.2, 29.25], [1.17, 5.76, 26.86], [4.41, 5.14, 36.37], [0.09, 0.14, 33.99], [2.79, 5.45, 31.62], [4.42, 5.14, 29.26], [0.09, 0.14, 26.89], [-1.0, 3.27, 36.37], [-1.53, 4.83, 33.99], [4.95, 3.58, 31.62], [-1.0, 3.27, 29.25], [-1.54, 4.83, 26.87], [1.17, 1.39, 36.37], [0.63, 2.95, 33.99], [-0.46, 1.71, 31.62], [1.17, 1.39, 29.26], [0.62, 2.95, 26.87], [3.87, 2.33, 36.37], [3.33, 3.89, 33.99], [2.25, 2.64, 31.62], [3.87, 2.33, 29.29], [3.33, 3.88, 26.93]], "relaxed_positions_A": [[1.9, 1.1, 6.83], [0.0, 2.19, 7.89], [0.0, 0.0, 8.46], [0.0, 2.19, 10.15], [5.68, 3.28, 10.71], [1.89, 1.09, 11.77], [1.89, 3.28, 13.13], [1.89, 1.09, 14.17], [0.0, 2.19, 14.73], [1.89, 1.09, 16.45], [0.0, 2.19, 17.0], [0.0, 0.0, 18.05], [-0.0, 2.19, 19.42], [-1.89, 3.28, 20.46], [1.89, 1.09, 21.02], [1.9, 3.28, 22.71], [1.89, 1.1, 23.28], [0.01, 2.2, 24.31], [0.0, 4.38, 6.83], [-1.89, 5.46, 7.89], [-1.89, 3.28, 8.46], [-1.89, 5.47, 10.15], [7.57, 0.0, 10.71], [0.0, 4.37, 11.77], [0.0, 6.56, 13.13], [0.0, 4.37, 14.17], [-1.89, 5.46, 14.73], [0.0, 4.37, 16.45], [-1.89, 5.46, 17.0], [-1.89, 3.28, 18.05], [-1.89, 5.47, 19.42], [7.57, 0.0, 20.46], [-0.0, 4.37, 21.02], [3.78, 0.0, 22.71], [-0.0, 4.37, 23.27], [-1.89, 5.46, 24.31], [5.68, 1.1, 6.83], [3.79, 2.19, 7.89], [3.79, 0.0, 8.46], [3.79, 2.19, 10.15], [1.89, 3.28, 10.71], [5.68, 1.09, 11.77], [5.68, 3.28, 13.13], [5.68, 1.09, 14.17], [3.79, 2.19, 14.73], [5.68, 1.09, 16.45], [3.79, 2.19, 17.0], [3.79, 0.0, 18.05], [3.79, 2.19, 19.42], [1.89, 3.28, 20.46], [5.68, 1.09, 21.02], [5.68, 3.28, 22.71], [5.68, 1.09, 23.28], [3.79, 2.19, 24.31], [3.79, 4.38, 6.83], [1.89, 5.46, 7.89], [1.89, 3.28, 8.46], [1.89, 5.47, 10.15], [3.79, 0.0, 10.71], [3.79, 4.37, 11.77], [3.79, 6.56, 13.13], [3.79, 4.37, 14.17], [1.89, 5.46, 14.73], [3.79, 4.37, 16.45], [1.89, 5.46, 17.0], [1.89, 3.28, 18.05], [1.89, 5.46, 19.42], [3.79, 0.0, 20.46], [3.79, 4.37, 21.02], [7.57, -0.0, 22.72], [3.79, 4.37, 23.28], [1.88, 5.47, 24.31], [6.03, 0.44, 36.4], [5.5, 2.0, 34.02], [4.41, 0.75, 31.65], [6.03, 0.45, 29.29], [5.49, 2.02, 26.94], [-0.46, 6.06, 36.4], [2.79, 1.06, 34.02], [-2.08, 6.37, 31.65], [-0.45, 6.07, 29.28], [2.79, 1.08, 26.94], [1.71, 4.19, 36.4], [1.17, 5.75, 34.02], [0.08, 4.5, 31.65], [1.7, 4.2, 29.29], [1.17, 5.77, 26.9], [4.41, 5.12, 36.4], [0.09, 0.13, 34.02], [2.79, 5.43, 31.65], [4.41, 5.14, 29.3], [0.09, 0.14, 26.93], [-1.0, 3.25, 36.4], [-1.54, 4.81, 34.02], [4.95, 3.56, 31.65], [-1.0, 3.27, 29.29], [-1.54, 4.83, 26.91], [1.17, 1.38, 36.4], [0.63, 2.94, 34.02], [-0.46, 1.69, 31.65], [1.17, 1.39, 29.29], [0.63, 2.95, 26.91], [3.87, 2.31, 36.4], [3.33, 3.87, 34.02], [2.25, 2.62, 31.65], [3.87, 2.33, 29.31], [3.33, 3.89, 26.95]], "largest_force_eV_per_A": 0.027}, "notes_on_the_results": {"known_limit": "Against measurements of liquid metals on crystals with a gap, this method's works of separation did worse than predicting no change. They are those of ideal, clean faces, and can be many times the measured ones, above all on diamond, SiC and nitrides. Our DFT code often warns that a k-mesh, which is shifted off Γ, lacks the crystal's symmetry. For 107 bulk crystals with that warning, the HSE06 gaps were within 0.1 eV of VASP's. Its effect on the slabs is untested. "}, "run_times": ["structure search with the learned potential PET-MAD and D3 (107 atoms): 134 s on 16 vCPUs (AMD EPYC).", "r²SCAN+rVV10 potentials and edges of a bulk crystal in our DFT code (6 atoms): 11 s on 16 vCPUs (AMD EPYC).", "HSE06 band edges of a bulk crystal in our DFT code (6 atoms): 9 s on 16 vCPUs (AMD EPYC).", "r²SCAN+rVV10 relaxation of a slab in our DFT code, 3 runs (35 to 107 atoms): 35 to 474 s each on 16 vCPUs (AMD EPYC, Intel Xeon).", "r²SCAN+rVV10 single point of a slab in our DFT code, 3 runs (35 to 107 atoms): 41 to 328 s each on 16 vCPUs (AMD EPYC)."]}